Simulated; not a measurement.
{"property": "nucleation of a metal on a surface: a small cluster, flat against heaped", "metal": "Sb", "atoms": 6, "substrate": "bare β-Mo₂N(001)", "series": ["Sb clusters on bare β-Mo₂N(001), by the number of atoms", "Clusters of 6 atoms on bare β-Mo₂N(001), by the metal", "Clusters of 6 Sb atoms, by the substrate"], "slab": "The slab was cut from the bulk crystal, with 4 atomic layers. The lowest 2 are held at the bulk's places. Its cell has 96 atoms. In r²SCAN+rVV10 this slab is slightly lower with weak magnetic moments, which may be an artefact of the functional.", "method": "Plane-wave PAW DFT, with a dipole correction, a 3×3 k-mesh and 0.15 eV of Gaussian smearing, from which the energies are extrapolated to none. PBEsol (cutoff 510 eV) chose the structures. r²SCAN+rVV10 (510 eV) and RPBE (510 eV) relaxed those again wherever they give a value, with no wider search. All are on r²SCAN+rVV10's lattice. In the DFT code each final energy had a search for lower electronic states with collinear spins, which doesn't try every magnetic order. There is no spin–orbit, zero-point or thermal term, and no vibrations were calculated. The free atom is in each method's lowest state, which needn't be the real atom's.", "search": "The learned potentials PET-MAD-S v1.6.0 and PET-OMat-S v1.0.0 (with D3) and a third one relaxed 490 random, grown and altered starts, and any that split or came within 4.3 Å of its periodic image was dropped. PBEsol at 450 eV on a 2×2 k-mesh shifted off Γ began to relax 12 of their low structures, and went on with 4, of which 2 had the full settings. A potential also chose some of the relaxations' steps, but every structure here ends on DFT's own forces (at most 0.06 eV/Å, or 0.08 in the other relaxed methods).", "definitions": "A cluster is heaped if an atom sits on top of others, or stands over 1.2 Å above one and clearly further from the slab, so an upright one counts. Any other is called flat, and can be tilted, puckered or even three-dimensional. Either may be a saddle. One under which a bond of the slab has parted counts apart, as reacted. Reactions, alloying and defects weren't searched for. But for their difference, the energies are of the lower of flat and heaped, and a positive binding is a gain.", "known_errors": "This method missed our own marks against measurements. In r²SCAN+rVV10, dimers' binding on metals had a median error of 47% (0.09 eV; always guessing the measured median gives 34%), too strong in 6 of 14, with the right sign in 10 of 11 changes over 0.1 eV. Lone atoms' binding, nearly all on metals, had a median error of 26% (0.53 eV; always guessing the measured median gives 15%), too strong in 21 of 26, with the right sign in 48 of 62 changes over 0.1 eV. Whether the flat cluster of six is the lower gave the observed wetting in 50 of 59 pairs, and wrongly said 'wets' in 9 and 'does not wet' in 0, while guessing that metals alone are wetted gets 50. No nitride, silica or passivated face was among these. A search of twice the effort from another seed, on 25 random pairs of this sort, ended over 0.1 eV lower for 8 of 129 structures and as much higher for 1 (by at most 1.2 eV, or 11% of that one's binding against free atoms). It found 6 forms that the first hadn't, and missed 3. With a denser mesh (and a metal one layer thicker) or a wider sheet, the binding per atom of 12 clusters of four against free atoms moved by at most 0.09 eV (2%). Heaped less flat moved by at most 0.11 eV (10% of its mean size), but for one case whose new search missed the lowest heap, by 2.0 eV.", "doubts": ["Some of these results are doubtful; see the notes after them."], "energies_eV": {"heaped less flat, for the whole cluster (positive if flat is lower)": {"PBEsol": 1.63, "r²SCAN+rVV10": 1.62, "RPBE": 1.23}, "binding per atom, against lone adatoms": {"PBEsol": -0.49, "r²SCAN+rVV10": -0.54, "RPBE": -0.48}, "binding per atom, against free atoms": {"PBEsol": 4.43, "r²SCAN+rVV10": 4.18, "RPBE": 3.34}, "binding against two clusters, of 4 and 2 atoms": {"PBEsol": 0.89}, "binding against two clusters, of 3 and 3 atoms": {"PBEsol": 0.72, "r²SCAN+rVV10": 0.67, "RPBE": 0.65}}, "agreement_on_the_sign": {"heaped less flat, for the whole cluster (positive if flat is lower)": "all 3 methods agree", "binding per atom, against lone adatoms": "all 3 methods agree"}, "structures_in_PBEsol": {"surface_cell_ang": [[12.01, 0.0], [0.0, 12.01]], "flat": {"shape": "planar", "raised_atoms": 0, "distances_between_neighbours_ang": [2.81, 3.29, 3.29, 3.4, 3.41], "each_atom's_nearest_in_the_slab_ang": ["Mo 2.87, Mo 2.89, N 2.98", "Mo 2.79, Mo 2.83, Mo 2.83, Mo 2.95", "Mo 2.87, Mo 2.89, N 2.99", "Mo 2.81, Mo 2.84, Mo 2.86, Mo 2.89", "Mo 2.79, Mo 2.83, Mo 2.83, Mo 2.95", "Mo 2.81, Mo 2.84, Mo 2.86, Mo 2.89"], "heights_over_the_clean_slab's_highest_atom_but_H_ang": [2.19, 1.65, 2.18, 1.67, 1.65, 1.67], "largest_move_of_a_slab_atom_but_H_ang": 0.3, "bader_charge_e": -1.06, "atoms'_Hirshfeld_moments_muB": [0.0, 0.0, 0.0, 0.0, 0.0, 0.0], "moment_of_the_cell_muB": 0.0, "work_function_eV": 4.72, "binding_within_the_cluster_lifted_off_and_frozen_eV": 6.46, "binding_of_that_frozen_cluster_to_the_slab_eV": 20.15, "distance_to_its_periodic_image_ang": 6.0, "atoms_from_its_middle_ang": ["Sb -1.41 -0.03 0.35", "Sb 2.97 2.88 -0.19", "Sb 1.40 0.03 0.35", "Sb -3.01 2.92 -0.16", "Sb -2.96 -2.88 -0.19", "Sb 3.02 -2.92 -0.16"], "nearest_slab_atoms_ang": ["Mo 4.54 1.61 -2.11", "Mo -4.54 -1.61 -2.11", "Mo 1.44 -1.57 -2.06", "Mo -1.43 1.57 -2.06", "Mo -1.53 -4.41 -2.09", "Mo 1.54 4.41 -2.09", "Mo 1.54 1.43 -2.15", "Mo -1.54 -1.43 -2.15", "Mo 4.45 -1.56 -2.20", "Mo -4.44 1.56 -2.20", "Mo -4.46 4.45 -2.10", "Mo 4.47 -4.45 -2.10", "Mo -1.58 4.46 -2.15", "Mo 1.59 -4.47 -2.15", "Mo -4.45 -4.49 -2.16", "Mo 4.46 4.49 -2.16", "N -3.08 0.02 -2.12", "N 3.08 -0.02 -2.12"]}, "heaped": {"shape": "three-dimensional", "raised_atoms": 2, "distances_between_neighbours_ang": [2.77, 2.93, 2.93, 2.93, 2.93], "each_atom's_nearest_in_the_slab_ang": ["Mo 2.82, Mo 2.83, Mo 2.85, Mo 2.91", "Mo 2.82, Mo 2.82, Mo 2.85, Mo 2.91", "Mo 3.97", "Mo 2.82, Mo 2.82, Mo 2.85, Mo 2.91", "Mo 2.82, Mo 2.82, Mo 2.85, Mo 2.91", "Mo 3.96"], "heights_over_the_clean_slab's_highest_atom_but_H_ang": [1.65, 1.65, 3.63, 1.65, 1.65, 3.62], "largest_move_of_a_slab_atom_but_H_ang": 0.32, "bader_charge_e": -1.03, "atoms'_Hirshfeld_moments_muB": [0.0, 0.0, 0.0, 0.0, 0.0, 0.0], "moment_of_the_cell_muB": 0.0, "work_function_eV": 4.33, "binding_within_the_cluster_lifted_off_and_frozen_eV": 10.11, "binding_of_that_frozen_cluster_to_the_slab_eV": 14.86, "distance_to_its_periodic_image_ang": 6.3, "atoms_from_its_middle_ang": ["Sb -0.06 2.88 -0.66", "Sb 2.88 -0.06 -0.66", "Sb -0.98 -0.98 1.32", "Sb -2.88 0.06 -0.66", "Sb 0.06 -2.88 -0.66", "Sb 0.98 0.98 1.32"], "nearest_slab_atoms_ang": ["Mo -1.48 1.48 -2.66", "Mo 1.48 -1.48 -2.65", "Mo -1.60 -1.61 -2.55", "Mo 1.61 1.60 -2.55", "Mo 4.44 -1.47 -2.58", "Mo -1.47 4.44 -2.58", "Mo 1.47 -4.44 -2.58", "Mo -4.44 1.47 -2.58", "Mo 4.45 1.43 -2.61", "Mo 1.43 4.45 -2.61", "Mo -1.43 -4.45 -2.61", "Mo -4.45 -1.43 -2.61"]}}, "lone_adatom": {"binding_against_the_free_atom_eV": {"PBEsol": 4.93, "r²SCAN+rVV10": 4.72, "RPBE": 3.83}, "in_PBEsol": {"each_atom's_nearest_in_the_slab_ang": ["Mo 2.79, Mo 2.79, Mo 2.83, Mo 2.83"], "heights_over_the_clean_slab's_highest_atom_but_H_ang": [1.61], "largest_move_of_a_slab_atom_but_H_ang": 0.08, "bader_charge_e": -0.35, "atoms'_Hirshfeld_moments_muB": [0.0], "moment_of_the_cell_muB": 0.0, "work_function_eV": 4.17}}, "free_atom's_unpaired_electrons": {"PBEsol": 3.0, "r²SCAN+rVV10": 3.0, "RPBE": 3.0}, "clean_slab_in_PBEsol": {"work_function_eV": 3.91}, "other_runs": "Those of the lone adatom, the clean slab and the other references are in this pair's record of two atoms, and each smaller cluster's in its own.", "notes_on_the_results": {"doubts": ["With 5 Sb, a flat structure that was about 1.2 eV lower on the rough settings didn't keep that form as it was relaxed further. So the flat one that is left lies high, and the energies that would rest on it are left out.", "The clean slab is magnetic in r²SCAN+rVV10, which may be an artefact, and the energies there include whatever of that magnetism the metal quenches."]}, "run_times": ["relaxations with a learned potential, and not DFT, 5 runs (102 atoms): 1 to 28 s each on one shared H100.", "search for a cluster's structures on the learned potential PET-MAD-S v1.6.0 (102 atoms): 1,123 s on 8 vCPUs (AMD EPYC).", "search for a cluster's structures on the learned potential PET-OMat-S v1.0.0 (102 atoms): 535 s on 8 vCPUs (AMD EPYC).", "PBEsol points of a first look at a cluster, in the DFT code, 2 runs (102 atoms): 91 to 149 s each on 8 vCPUs (AMD EPYC, Intel Xeon).", "PBEsol points of a first look at a cluster (first steps chosen on PET-MAD-S v1.6.0, corrected to them), in the DFT code, 6 runs (102 atoms): 105 to 366 s each on 8 vCPUs (AMD EPYC, AMD EPYC 9755, Intel Xeon).", "PBEsol points of a first look at a cluster (first steps chosen on PET-OMat-S v1.0.0, corrected to them), in the DFT code, 4 runs (102 atoms): 105 to 442 s each on 8 vCPUs (AMD EPYC, AMD EPYC 9755, Intel Xeon).", "PBEsol points that relax a cluster (first steps chosen on PET-OMat-S v1.0.0, corrected to them), in the DFT code, 2 runs (102 atoms): 282 to 579 s each on 8 vCPUs (Intel Xeon).", "PBEsol points that relax a cluster (first steps chosen on PET-MAD-S v1.6.0, corrected to them), in the DFT code (102 atoms): 674 s on 8 vCPUs (Intel Xeon).", "PBEsol points that relax a cluster, in the DFT code (102 atoms): 166 s on 8 vCPUs (AMD EPYC).", "PBEsol points that relax a cluster, with the search for lower states (first steps chosen on PET-OMat-S v1.0.0, corrected to them), in the DFT code (102 atoms): 997 s on 32 vCPUs (Intel Xeon).", "PBEsol points that relax a cluster, with the search for lower states (first steps chosen on PET-MAD-S v1.6.0, corrected to them), in the DFT code (102 atoms): 468 s on 32 vCPUs (AMD EPYC).", "r²SCAN+rVV10 points that relax a cluster, with the search for lower states (first steps chosen on PET-OMat-S v1.0.0, corrected to them), in the DFT code (102 atoms): 1,066 s on 32 vCPUs (AMD EPYC).", "RPBE points that relax a cluster, with the search for lower states (first steps chosen on PET-OMat-S v1.0.0, corrected to them), in the DFT code (102 atoms): 602 s on 32 vCPUs (AMD EPYC).", "PBEsol single points of a cluster lifted off its slab, with the search for lower states, in the DFT code, 2 runs (6 atoms): 56 to 60 s each on 8 vCPUs (Intel Xeon).", "r²SCAN+rVV10 points that relax a cluster, with the search for lower states (first steps chosen on PET-MAD-S v1.6.0, corrected to them), in the DFT code (102 atoms): 754 s on 32 vCPUs (AMD EPYC).", "RPBE points that relax a cluster, with the search for lower states (first steps chosen on PET-MAD-S v1.6.0, corrected to them), in the DFT code (102 atoms): 374 s on 32 vCPUs (AMD EPYC)."]}